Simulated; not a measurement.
{"series": "Adsorption of AlMe2Cl on monoclinic HfO₂(-111), beyond DFT", "what_changes": "how the surface is ended", "about": "These values are gathered from the members' own records, and the series may have further members that aren't given here. A pair of members is compared in the methods that have both. The methods disagree on it if two put it in opposite orders, each by more than any stated margin, and it's otherwise too close to tell if one is within that margin. Signs are counted likewise. A percentage is null where the mean size is within the margin. Agreement between methods doesn't show that they're right.", "quantities": [{"quantity": "adsorption energy, in eV", "methods_and_checks": ["Plane-wave PAW DFT, with one adsorbate in a periodic slab's cell. A learned potential proposed the poses, r²SCAN+rVV10 relaxed the best, and the other functionals took its lowest structure, which they relaxed again on metals and left as it was elsewhere, so another form may be lower in them. Each value is for the lowest structure found in which the adsorbate stays whole, counted from the clean slab and the free adsorbate, and is negative for binding. A member that reacted in every start, or in effect in its lowest structure, is missing. Reactions weren't searched for and no barrier was calculated, so a member with no remark on a lower product may be only metastable too. Members can also differ in their cell, as each one's coverage shows, and unlike surfaces in their slab's thickness and in how fully they're ended. The methods beyond DFT are single points on r²SCAN+rVV10's structures. The RPA takes the whole slab and PBEsol's orbitals, and rSE adds renormalised single excitations. A CCSD(T)-corrected value is RPA+rSE's on the slab, or failing that r²SCAN+rVV10's, plus CCSD(T)'s difference from it on a capped cluster."], "members": [{"member": "bare monoclinic HfO₂(-111)", "note": "0.8 per nm²; Al bonded to the surface's O at 1.76 Å; counted from the monomer, though its vapour can be largely dimers; in r²SCAN+rVV10 its class is unchecked against measurements; in RPA+rSE its class is unchecked against measurements", "RPA+rSE": -2.83, "RPA": -2.68, "r²SCAN+rVV10": -2.94, "rev-vdW-DF2": -2.51, "RPBE-D3": -2.32, "HSE06-D3": -3.08, "ωB97M-V": -3.0}, {"member": "chlorinated monoclinic HfO₂(-111), with 2.3 terminal Cl and 6.9 bridging Cl per nm²", "note": "0.8 per nm²; Al bonded to the surface's Cl at 2.46 Å; counted from the monomer, though its vapour can be largely dimers; in r²SCAN+rVV10 its class is unchecked against measurements; in RPA+rSE its class is unchecked against measurements", "RPA+rSE": -0.78, "RPA": -0.65, "r²SCAN+rVV10": -0.79, "rev-vdW-DF2": -0.69, "RPBE-D3": -0.66, "HSE06-D3": -0.94, "ωB97M-V": -0.83}, {"member": "fluorinated monoclinic HfO₂(-111), with 18.3 F per nm²", "note": "0.8 per nm²; Cl bonded to the surface's Hf at 2.66 Å, with 1 Hf–F bond of the slab opened; counted from a metastable form of the clean slab; counted from the monomer, though its vapour can be largely dimers; in r²SCAN+rVV10 its class is unchecked against measurements; in RPA+rSE its class is unchecked against measurements", "RPA+rSE": -1.4, "RPA": -1.32, "r²SCAN+rVV10": -1.47, "rev-vdW-DF2": -1.16, "RPBE-D3": -0.92, "HSE06-D3": -1.58, "ωB97M-V": -1.49}, {"member": "hydroxylated monoclinic HfO₂(-111), with 2.3 terminal OH and 2.3 bridging OH per nm²", "note": "0.8 per nm²; Cl bonded to the surface's Hf at 2.68 Å; counted from the monomer, though its vapour can be largely dimers; in r²SCAN+rVV10 its class is unchecked against measurements; in RPA+rSE its class is unchecked against measurements", "RPA+rSE": -2.33, "RPA": -2.19, "r²SCAN+rVV10": -2.45, "rev-vdW-DF2": -2.07, "RPBE-D3": -1.95, "HSE06-D3": -2.59, "ωB97M-V": -2.46}, {"member": "hydroxylated monoclinic HfO₂(-111), with 2.3 terminal OH, 2.3 bridging OH and 2.3 H₂O per nm²", "note": "0.8 per nm²; Al bonded to the surface's O at 1.84 Å, with 1 O–H bond of the slab opened; counted from the monomer, though its vapour can be largely dimers; in r²SCAN+rVV10 its class is unchecked against measurements; in RPA+rSE its class is unchecked against measurements", "RPA+rSE": -2.13, "RPA": -2.0, "r²SCAN+rVV10": -2.26, "rev-vdW-DF2": -1.91, "RPBE-D3": -1.79, "HSE06-D3": -2.33, "ωB97M-V": -2.27}], "agreement": {"margin": 0.05, "all methods": {"on_each_member's_sign": {"agree": 5, "disagree": 0}, "on_each_pair's_order": {"agree": 10, "disagree": 0}}, "RPA against RPA+rSE": {"on_each_member's_sign": {"agree": 5, "disagree": 0}, "on_each_pair's_order": {"agree": 10, "disagree": 0}, "mean_difference": 0.126, "mean_absolute_difference_as_percent_of_the_mean_size": 6.7, "mean_absolute_difference_in_changes_between_members_as_percent_of_their_mean_size": 3.0}, "r²SCAN+rVV10 against RPA+rSE": {"on_each_member's_sign": {"agree": 5, "disagree": 0}, "on_each_pair's_order": {"agree": 10, "disagree": 0}, "mean_difference": -0.088, "mean_absolute_difference_as_percent_of_the_mean_size": 4.6, "mean_absolute_difference_in_changes_between_members_as_percent_of_their_mean_size": 5.8}, "rev-vdW-DF2 against RPA+rSE": {"on_each_member's_sign": {"agree": 5, "disagree": 0}, "on_each_pair's_order": {"agree": 10, "disagree": 0}, "mean_difference": 0.226, "mean_absolute_difference_as_percent_of_the_mean_size": 11.9, "mean_absolute_difference_in_changes_between_members_as_percent_of_their_mean_size": 9.9}, "RPBE-D3 against RPA+rSE": {"on_each_member's_sign": {"agree": 5, "disagree": 0}, "on_each_pair's_order": {"agree": 10, "disagree": 0}, "mean_difference": 0.366, "mean_absolute_difference_as_percent_of_the_mean_size": 19.3, "mean_absolute_difference_in_changes_between_members_as_percent_of_their_mean_size": 18.3}, "HSE06-D3 against RPA+rSE": {"on_each_member's_sign": {"agree": 5, "disagree": 0}, "on_each_pair's_order": {"agree": 10, "disagree": 0}, "mean_difference": -0.21, "mean_absolute_difference_as_percent_of_the_mean_size": 11.1, "mean_absolute_difference_in_changes_between_members_as_percent_of_their_mean_size": 5.4}, "ωB97M-V against RPA+rSE": {"on_each_member's_sign": {"agree": 5, "disagree": 0}, "on_each_pair's_order": {"agree": 10, "disagree": 0}, "mean_difference": -0.116, "mean_absolute_difference_as_percent_of_the_mean_size": 6.1, "mean_absolute_difference_in_changes_between_members_as_percent_of_their_mean_size": 5.8}}}]}